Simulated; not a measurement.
{"series": "Adsorption of CO on H-ended Ge", "what_changes": "the face", "about": "These values are gathered from the members' own records, and the series may have further members that aren't given here. A pair of members is compared in the methods that have both. The methods disagree on it if two put it in opposite orders, each by more than any stated margin, and it's otherwise too close to tell if one is within that margin. Signs are counted likewise. A percentage is null where the mean size is within the margin. Agreement between methods doesn't show that they're right.", "quantities": [{"quantity": "adsorption energy, in eV", "methods_and_checks": ["Plane-wave PAW DFT, with one adsorbate in a periodic slab's cell. A learned potential proposed the poses, r²SCAN+rVV10 relaxed the best, and the other functionals took its lowest structure, which they relaxed again on metals and left as it was elsewhere, so another form may be lower in them. Each value is for the lowest structure found in which the adsorbate stays whole, counted from the clean slab and the free adsorbate, and is negative for binding. A member that reacted in every start, or in effect in its lowest structure, is missing. Reactions weren't searched for and no barrier was calculated, so a member with no remark on a lower product may be only metastable too. Members can also differ in their cell, as each one's coverage shows, and unlike surfaces in their slab's thickness and in how fully they're ended."], "members": [{"member": "Ge(100)-(2×1), with one H on each dimer atom", "note": "0.8 per nm²; no bond to the surface; its class is unchecked against measurements", "r²SCAN+rVV10": -0.17, "rev-vdW-DF2": -0.14, "RPBE-D3": -0.14, "HSE06-D3": -0.21, "ωB97M-V": -0.2}, {"member": "Ge(110), with one H on each top Ge atom", "note": "0.7 per nm²; no bond to the surface; its class is unchecked against measurements", "r²SCAN+rVV10": -0.1, "rev-vdW-DF2": -0.09, "RPBE-D3": -0.11, "HSE06-D3": -0.13, "ωB97M-V": -0.11}, {"member": "Ge(111), with one H on each top Ge atom", "note": "0.8 per nm²; no bond to the surface; its class is unchecked against measurements", "r²SCAN+rVV10": -0.07, "rev-vdW-DF2": -0.07, "RPBE-D3": -0.09, "HSE06-D3": -0.12, "ωB97M-V": -0.09}], "agreement": {"margin": 0.05, "all methods": {"on_each_member's_sign": {"agree": 3, "disagree": 0}, "on_each_pair's_order": {"agree": 0, "disagree": 0, "too_close_to_tell": 3}}, "rev-vdW-DF2 against r²SCAN+rVV10": {"on_each_member's_sign": {"agree": 3, "disagree": 0}, "on_each_pair's_order": {"agree": 1, "disagree": 0, "too_close_to_tell": 2}, "mean_difference": 0.0133, "mean_absolute_difference_as_percent_of_the_mean_size": 11.8, "mean_absolute_difference_in_changes_between_members_as_percent_of_their_mean_size": 30.0}, "RPBE-D3 against r²SCAN+rVV10": {"on_each_member's_sign": {"agree": 3, "disagree": 0}, "on_each_pair's_order": {"agree": 0, "disagree": 0, "too_close_to_tell": 3}, "mean_difference": 0.0, "mean_absolute_difference_as_percent_of_the_mean_size": 17.6, "mean_absolute_difference_in_changes_between_members_as_percent_of_their_mean_size": 50.0}, "HSE06-D3 against r²SCAN+rVV10": {"on_each_member's_sign": {"agree": 3, "disagree": 0}, "on_each_pair's_order": {"agree": 2, "disagree": 0, "too_close_to_tell": 1}, "mean_difference": -0.04, "mean_absolute_difference_as_percent_of_the_mean_size": 35.3, "mean_absolute_difference_in_changes_between_members_as_percent_of_their_mean_size": 20.0}, "ωB97M-V against r²SCAN+rVV10": {"on_each_member's_sign": {"agree": 3, "disagree": 0}, "on_each_pair's_order": {"agree": 2, "disagree": 0, "too_close_to_tell": 1}, "mean_difference": -0.02, "mean_absolute_difference_as_percent_of_the_mean_size": 17.6, "mean_absolute_difference_in_changes_between_members_as_percent_of_their_mean_size": 20.0}}}]}